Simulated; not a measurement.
{"series": "Ru in place of Cu at the dislocations of Cu", "what_changes": "the dislocation", "about": "These values are gathered from the members' own records, and the series may have further members that aren't given here. A pair of members is compared in the methods that have both. The methods disagree on it if two put it in opposite orders, each by more than any stated margin, and it's otherwise too close to tell if one is within that margin. Signs are counted likewise. A percentage is null where the mean size is within the margin. Agreement between methods doesn't show that they're right.", "quantities": [{"quantity": "the binding energy at the best place found, in eV (positive for attraction)", "methods_and_checks": ["Plane-wave PAW DFT, on periodic arrays of dislocations 1 to 4 nm apart. PBEsol relaxed the structures, or RPBE those of Fe, Co and Ni, and the other methods are single points. This kind of calculation narrowly missed its check against measurements. r²SCAN gave 9 of 13 bindings within a factor of 1.5 (median error 18%), while H in Al, N in Fe, O in Ta and Ag in Al were 36 to 70% too weak. Differences between like cases had 13 of 16 signs right, but a median error of 53%, where 50% was allowed. That covers only the hosts Al, Fe, Ni, Cu, Ag, Ta and W."], "members": [{"member": "1/2⟨110⟩ 60° dislocation", "PBEsol": 0.08, "r²SCAN": 0.07, "RPBE": 0.03}, {"member": "1/2⟨110⟩ edge dislocation", "PBEsol": 0.06, "r²SCAN": 0.07, "RPBE": -0.01}], "agreement": {"margin": 0.03, "all methods": {"on_each_member's_sign": {"agree": 0, "disagree": 0, "too_close_to_tell": 2}, "on_each_pair's_order": {"agree": 0, "disagree": 0, "too_close_to_tell": 1}}, "r²SCAN against PBEsol": {"on_each_member's_sign": {"agree": 2, "disagree": 0}, "on_each_pair's_order": {"agree": 0, "disagree": 0, "too_close_to_tell": 1}, "mean_difference": 0.0, "mean_absolute_difference_as_percent_of_the_mean_size": 14.3, "mean_absolute_difference_in_changes_between_members_as_percent_of_their_mean_size": null}, "RPBE against PBEsol": {"on_each_member's_sign": {"agree": 0, "disagree": 0, "too_close_to_tell": 2}, "on_each_pair's_order": {"agree": 0, "disagree": 0, "too_close_to_tell": 1}, "mean_difference": -0.06, "mean_absolute_difference_as_percent_of_the_mean_size": 85.7, "mean_absolute_difference_in_changes_between_members_as_percent_of_their_mean_size": null}}}]}